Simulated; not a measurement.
{"formula": "La2Sc2As2O", "space_group": "I4/mmm", "property": "orbital make-up of the electronic states", "method": {"name": "r²SCAN, with Löwdin's projections of the states", "program": "our DFT code", "known_error": "In our tests on 61 crystals, our DFT code and VASP agreed within 0.05 eV on a centre and 1 point on a share nine times in ten, but another choice of orbitals often changes a share by 10 to 60% of itself, and typically moves a centre by 0.1 eV, or by 0.3 for an early metal's d and 0.7 for a metal's p."}, "notes": ["Our DFT code projects the states on free atoms' orbitals, made orthogonal by Löwdin's method, and our own script averages over energy, so counts and shares are approximate.", "A shell's centre is the mean energy of the middle 80% of its filled states, over all its element's atoms, and its marks are the means around their 10% and 90% points. Its count includes its share of the bonds, so a formally empty shell has one too.", "What a shell has below the lowest energy that is counted, as in the 2s bands of N, O and F, is left out, so its count can be short.", "Energies are from the Fermi level, and states are counted down to −12 eV, or −17 for As 4s. A shell may have gaps between its marks, so its centre is a mean and needn't be a level. Weight in a distant band can pull a mark far out, and the centre too.", "Densities of states are of both spins, and are converged to about 5%, except beside narrow peaks and in dips. Those at the Fermi level are averaged over about 0.1 eV, so beside a steep edge they take in its tail.", "The rest of the states lies in shells that aren't named, such as most elements' outer s, or in no orbital, as between the atoms. Most metals' empty p shells aren't projected on, so their neighbours' counts and shares take in part of that weight.", "The d shells of La and Sc are wide enough to take in part of the neighbours' states, so their weight in the filled states and at the Fermi level can be too high.", "The f shell of La is empty in the free atom, so its count is mixed in from other states, and its weight in the filled states and at the Fermi level depends much on the projection."], "structure": {"cell": {"a": 4.295, "c": 16.099}, "sites": [["La", "4e", 0, 0, 0.1745], ["Sc", "4c", 0, 0.5, 0], ["As", "4e", 0, 0, 0.3779], ["O", "2a", 0, 0, 0]], "relaxed_in": "r²SCAN", "starting_structure": "a guess, made by putting other elements into another crystal's structure, and relaxing or resizing it with learned potentials"}, "values": {"filled_shells": {"La 5d": {"electrons_per_atom": 2.3, "centre_eV": -1.99, "lower_mark_eV": -7.1, "upper_mark_eV": -0.2}, "La 4f": {"electrons_per_atom": 0.1, "centre_eV": -2.14, "lower_mark_eV": -5.9, "upper_mark_eV": -0.1}, "Sc 3d": {"electrons_per_atom": 1.7, "centre_eV": -2.93, "lower_mark_eV": -7.7, "upper_mark_eV": -0.2}, "As 4s": {"electrons_per_atom": 1.5, "centre_eV": -11.26, "lower_mark_eV": -11.6, "upper_mark_eV": -10.7}, "As 4p": {"electrons_per_atom": 3.8, "centre_eV": -3.32, "lower_mark_eV": -4.3, "upper_mark_eV": -2.4}, "O 2p": {"electrons_per_atom": 4.9, "centre_eV": -6.5, "lower_mark_eV": -7.3, "upper_mark_eV": -5.7}}, "states_at_the_fermi_level_per_eV_per_atom": 0.69, "mean_states_per_eV_per_atom_in_ranges_from_the_fermi_level": {"−1.5 to 0 eV": 0.38, "−0.3 to 0 eV": 0.94, "0 to 0.3 eV": 0.71, "0 to 1.5 eV": 0.83}, "shares_at_the_fermi_level_percent": {"Sc 3d": 47, "La 5d": 37, "La 4f": 4, "As 4p": 3, "O 2p": 1, "the rest": 7}, "states_at_the_fermi_level_per_eV_per_atom_of_its_element": {"La 5d": 0.89, "La 4f": 0.1, "Sc 3d": 1.15, "As 4s": 0.006, "As 4p": 0.084, "O 2p": 0.046}}, "ground_state": {"method": "r²SCAN", "program": "our DFT code", "energy_above_hull_meV_per_atom": 31, "magnetic_order": "none"}, "notes_on_the_results": {"notes": ["Within 1.5 eV of the Fermi level the density of states, per eV and atom and averaged over about 0.1 eV, is highest (1.23) at −0.30 eV. It stays above half of that from −0.47 to +0.53 eV. Unaveraged, it is under 0.002, as in a gap or a very light band, from about −1.77 to −1.47 eV."]}, "run_times": {"this_property": ["Our DFT code, r²SCAN single point with density of states (7 atoms, 9×9×9 k-mesh, 16×16×16 k-mesh for the density of states): 19 s on 16 vCPUs (AMD EPYC)."]}}